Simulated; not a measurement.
{"subject": "Diffusion of H as an interstitial, at charge +1, along the Σ5 (210)[001] symmetric tilt boundary of Si (diamond)", "series": ["Interstitials diffusing along the Σ5 (210)[001] symmetric tilt boundary of Si (diamond), in which the moving element or its charge changes", "Diffusion of H as an interstitial, at charge +1, along grain boundaries of Si (diamond), in which the boundary changes"], "method": "Plane-wave PAW r²SCAN, at a cutoff of 510 eV, with no spin–orbit coupling, zero-point energy, tunnelling or entropy. The periodic cell has 144 sites and one defect, 10.2 Å from its images. Its size is fixed, as are the atoms at its second boundary, 14.6 Å away. The perfect crystal's cell has 216 sites, and meshes that are about as dense. A learned potential proposed the defect's forms and the hops between them, some of several atoms at once, within about 4.5 Å of the boundary. An optimiser of ours then relaxed on r²SCAN's forces the forms that might be lowest, and the forms and saddles of the lowest routes, aiming at 0.03 eV/Å, on 5 k-points and with a Gaussian smearing of 0.01 eV. Those runs had no spin. Each relaxed hop was traced from end to end, in steps that move no atom by more than about 0.7 Å, so a short one may have no points but its ends and its top. No frequencies were calculated. Each energy is a single point on 5 k-points, with a search for lower electronic states, extrapolated from a smearing of 0.01 eV. In the hybrids that search is the program's lighter one. The other methods are such single points on r²SCAN's deciding structures, on 5 k-points, scaled to their own volume of Si: HSE06 (480 eV, lengths × 0.999), DD-PBE0 (480 eV, lengths × 1.0024) and PBEsol (480 eV, lengths × 0.9978). Lengths, charges and moments are r²SCAN's. DD-PBE0 is a dielectric-dependent hybrid, whose share of exact exchange, 0.085, is one over r²SCAN's electronic permittivity of the host. The cell's charge is fixed, on a uniform background, with no correction for its images. Levels are means over the k-points, counted from the perfect crystal's valence edge. One with little share near the defect is the host's. The cell's charge bends the bands, and so shifts them by tenths of an eV or more. A route is a chain of hops that carries H on without end, at least partly along the named direction, and its migration barrier is its highest point over that defect's lowest form. Each migration barrier counts from the lowest state in its own cell, so where the boundary binds the mover it can have a higher one than the crystal and still carry more.", "known_errors": "In random cases with a gap, a second search, twice as hard and on another potential, changed the easiest direction's value by 0.14 eV on average (10% of the mean value), and by over 0.1 eV in 2 of 12, and the other direction's by 0.05 eV on average (3% of the mean value), and by over 0.1 eV in 1 of 10. In tests, mostly of metals' grain boundaries, a new search in a cell of about twice the area changed the easiest direction's value by 0.15 eV on average (8% of the mean value), and by over 0.1 eV in 7 of 12, and the other direction's by 0.13 eV on average (6% of the mean value), and by over 0.1 eV in 3 of 11. One ordered boundary or interface at 0 K isn't a real one, which is more disordered and has many routes.", "lab_check": "Too few measurements could be compared to pass or fail our migration barriers in semiconductors. The mean error of r²SCAN was 1.39 eV for 5 activation energies of guests in polycrystalline Si, two of them of one guest (51% of their size, with 4 of ours too low). A dopant's measured one includes the cost of forming the defect that carries it, which a migration barrier doesn't. Counted instead from the dopant on its site, as we did only afterwards, As's two values are 30 and 33% too low.", "clean_boundary": {"method": "r²SCAN", "crystal": "diamond", "sigma": 5, "disorientation_deg": 36.87, "energy_J_m2": 0.424, "excess_volume_A": 0.03, "work_of_separation_J_m2": 2.96, "roomiest_hole_radius_A": 2.53, "roomiest_hole_radius_in_the_bulk_A": 2.36, "repeat_in_coincidence_cells": 1, "found_by": "A search of 1,396 trials on interatomic potentials, ranked by the learned PET-MAD, varied the grains' slide, the boundary's number of atoms and its repeat, at the crystal's composition. r²SCAN relaxed the lowest candidates, and this is the lowest of those that ended soundly, or the simplest that ties with it."}, "gap_of_the_perfect_crystal_eV": {"r²SCAN": 0.77, "HSE06": 1.14, "DD-PBE0": 0.99, "PBEsol": 0.47}, "in_the_perfect_crystal": [{"defect": "H as an interstitial", "searched": {"PET-MAD": {"starts": 51, "forms": 2, "paths": 15}, "r²SCAN": {"forms": 1, "paths": 1, "further_tops_looked_at": 2}}, "forms": [{"form": "A", "H": {"neighbours_A": {"Si": [1.58, 1.59]}, "next_atom_beyond_those_A": 3.04, "Voronoi_volume_A3": 18.4, "Bader_charge_e": -0.77}, "levels": {"r²SCAN": {"highest_filled": {"eV": -0.17, "share_near_the_defect": 0.02}, "lowest_empty": {"eV": 0.74, "share_near_the_defect": 0.39}}, "HSE06": {"highest_filled": {"eV": -0.17, "share_near_the_defect": 0.02}, "lowest_empty": {"eV": 1.13, "share_near_the_defect": 0.36}}}, "over_the_lowest_form_eV": {"r²SCAN": 0.0}}], "main_hops": [{"hop": 1, "between_forms": ["A", "A"], "atoms_that_move_A": [["H", 1.96]], "H_at_the_top": {"neighbours_A": {"Si": [1.57, 1.99, 1.99]}, "next_atom_beyond_those_A": 3.03, "Voronoi_volume_A3": 14.7, "Bader_charge_e": -0.7}, "levels": {"r²SCAN": {"highest_filled": {"eV": -0.17, "share_near_the_defect": 0.04}, "lowest_empty": {"eV": 0.72, "share_near_the_defect": 0.47}}, "HSE06": {"highest_filled": {"eV": -0.17, "share_near_the_defect": 0.04}, "lowest_empty": {"eV": 1.1, "share_near_the_defect": 0.45}}}, "top_over_its_two_ends_eV": {"r²SCAN": [0.48, 0.48]}, "top_over_the_lowest_form_eV": {"r²SCAN": 0.48}}], "lowest_route_in_any_direction": {"hops_in_a_repeat": 2, "repeat_A": 3.85, "highest_hop": 1, "migration_barrier_eV": {"r²SCAN": 0.48, "HSE06": 0.5, "DD-PBE0": 0.46, "PBEsol": 0.31}}}], "at_the_boundary": [{"defect": "H as an interstitial", "searched": {"PET-MAD": {"starts": 116, "forms": 33, "paths": 202}, "r²SCAN": {"forms": 17, "paths": 9, "further_tops_looked_at": 39}}, "forms": [{"form": "A", "H": {"height_A": 0.0, "neighbours_A": {"Si": [1.66, 1.66]}, "next_atom_beyond_those_A": 2.98, "Voronoi_volume_A3": 19.7}, "levels": {"r²SCAN": {"highest_filled": {"eV": -0.35, "share_near_the_defect": 0.01}, "lowest_empty": {"eV": 0.76, "share_near_the_defect": 0.48}}, "HSE06": {"highest_filled": {"eV": -0.35, "share_near_the_defect": 0.01}, "lowest_empty": {"eV": 1.15, "share_near_the_defect": 0.46}}}, "over_the_lowest_form_eV": {"r²SCAN": 0.0}}, {"form": "B", "H": {"height_A": 0.4, "neighbours_A": {"Si": [1.62, 1.63]}, "next_atom_beyond_those_A": 2.78, "Voronoi_volume_A3": 17.1}, "levels": {"r²SCAN": {"highest_filled": {"eV": -0.35, "share_near_the_defect": 0.01}, "lowest_empty": {"eV": 0.71, "share_near_the_defect": 0.45}}, "HSE06": {"highest_filled": {"eV": -0.34, "share_near_the_defect": 0.01}, "lowest_empty": {"eV": 1.1, "share_near_the_defect": 0.43}}}, "over_the_lowest_form_eV": {"r²SCAN": 0.04}}, {"form": "C", "H": {"height_A": 1.89, "neighbours_A": {"Si": [1.59, 1.63]}, "next_atom_beyond_those_A": 2.6, "Voronoi_volume_A3": 16.1}, "levels": {"r²SCAN": {"highest_filled": {"eV": -0.35, "share_near_the_defect": 0.01}, "lowest_empty": {"eV": 0.9, "share_near_the_defect": 0.24}}}, "over_the_lowest_form_eV": {"r²SCAN": 0.25}}, {"form": "D", "H": {"height_A": 0.8, "neighbours_A": {"Si": [1.61, 1.64]}, "next_atom_beyond_those_A": 2.86, "Voronoi_volume_A3": 18.2}, "levels": {"r²SCAN": {"highest_filled": {"eV": -0.35, "share_near_the_defect": 0.01}, "lowest_empty": {"eV": 0.91, "share_near_the_defect": 0.26}}}, "over_the_lowest_form_eV": {"r²SCAN": 0.27}}, {"form": "E", "H": {"height_A": 1.01, "neighbours_A": {"Si": [1.6, 1.63]}, "next_atom_beyond_those_A": 2.56, "Voronoi_volume_A3": 16.7}, "levels": {"r²SCAN": {"highest_filled": {"eV": -0.35, "share_near_the_defect": 0.01}, "lowest_empty": {"eV": 0.81, "share_near_the_defect": 0.32}}}, "over_the_lowest_form_eV": {"r²SCAN": 0.3}}, {"form": "F", "H": {"height_A": 2.38, "neighbours_A": {"Si": [1.59, 1.59]}, "next_atom_beyond_those_A": 2.88, "Voronoi_volume_A3": 17.2}, "levels": {"r²SCAN": {"highest_filled": {"eV": -0.34, "share_near_the_defect": 0.01}, "lowest_empty": {"eV": 0.81, "share_near_the_defect": 0.41}}}, "over_the_lowest_form_eV": {"r²SCAN": 0.3}}, {"form": "G", "H": {"height_A": 1.44, "neighbours_A": {"Si": [1.6, 1.6]}, "next_atom_beyond_those_A": 2.73, "Voronoi_volume_A3": 17.7}, "levels": {"r²SCAN": {"highest_filled": {"eV": -0.35, "share_near_the_defect": 0.01}, "lowest_empty": {"eV": 0.9, "share_near_the_defect": 0.26}}}, "over_the_lowest_form_eV": {"r²SCAN": 0.43}}], "main_hops": [{"hop": 1, "between_forms": ["C", "B"], "atoms_that_move_A": [["H", 1.72]], "H_at_the_top": {"height_A": 1.38, "neighbours_A": {"Si": [1.55]}, "next_atom_beyond_those_A": 2.13, "Voronoi_volume_A3": 16.0}, "levels": {"r²SCAN": {"highest_filled": {"eV": -0.34, "share_near_the_defect": 0.01}, "lowest_empty": {"eV": 0.68, "share_near_the_defect": 0.49}}}, "top_over_its_two_ends_eV": {"r²SCAN": [0.28, 0.5]}, "top_over_the_lowest_form_eV": {"r²SCAN": 0.54}}, {"hop": 2, "between_forms": ["D", "D"], "atoms_that_move_A": [["H", 1.62]], "H_at_the_top": {"height_A": 0.0, "neighbours_A": {"Si": [1.55]}, "next_atom_beyond_those_A": 2.24, "Voronoi_volume_A3": 18.0}, "levels": {"r²SCAN": {"highest_filled": {"eV": -0.35, "share_near_the_defect": 0.01}, "lowest_empty": {"eV": 0.66, "share_near_the_defect": 0.51}}}, "top_over_its_two_ends_eV": {"r²SCAN": [0.29, 0.29]}, "top_over_the_lowest_form_eV": {"r²SCAN": 0.56}}, {"hop": 3, "between_forms": ["C", "E"], "atoms_that_move_A": [["H", 2.26]], "H_at_the_top": {"height_A": 2.01, "neighbours_A": {"Si": [1.57, 1.99, 2.04]}, "next_atom_beyond_those_A": 2.94, "Voronoi_volume_A3": 14.5}, "levels": {"r²SCAN": {"highest_filled": {"eV": -0.35, "share_near_the_defect": 0.02}, "lowest_empty": {"eV": 0.84, "share_near_the_defect": 0.5}}}, "top_over_its_two_ends_eV": {"r²SCAN": [0.35, 0.3]}, "top_over_the_lowest_form_eV": {"r²SCAN": 0.6}}, {"hop": 4, "between_forms": ["B", "D"], "atoms_that_move_A": [["H", 2.0]], "H_at_the_top": {"height_A": 1.31, "neighbours_A": {"Si": [1.62, 1.92, 2.08]}, "next_atom_beyond_those_A": 2.81, "Voronoi_volume_A3": 15.8}, "levels": {"r²SCAN": {"highest_filled": {"eV": -0.35, "share_near_the_defect": 0.01}, "lowest_empty": {"eV": 0.84, "share_near_the_defect": 0.42}}, "HSE06": {"highest_filled": {"eV": -0.34, "share_near_the_defect": 0.01}, "lowest_empty": {"eV": 1.21, "share_near_the_defect": 0.4}}}, "top_over_its_two_ends_eV": {"r²SCAN": [0.62, 0.39]}, "top_over_the_lowest_form_eV": {"r²SCAN": 0.66}}, {"hop": 5, "between_forms": ["E", "G"], "atoms_that_move_A": [["H", 2.13]], "H_at_the_top": {"height_A": 1.43, "neighbours_A": {"Si": [1.6, 1.78, 2.19]}, "next_atom_beyond_those_A": 2.79, "Voronoi_volume_A3": 16.0}, "levels": {"r²SCAN": {"highest_filled": {"eV": -0.35, "share_near_the_defect": 0.01}, "lowest_empty": {"eV": 0.84, "share_near_the_defect": 0.47}}}, "top_over_its_two_ends_eV": {"r²SCAN": [0.37, 0.25]}, "top_over_the_lowest_form_eV": {"r²SCAN": 0.67}}, {"hop": 6, "between_forms": ["F", "G"], "atoms_that_move_A": [["H", 1.61]], "H_at_the_top": {"height_A": 1.81, "neighbours_A": {"Si": [1.58, 1.98, 1.98]}, "next_atom_beyond_those_A": 2.93, "Voronoi_volume_A3": 15.5}, "levels": {"r²SCAN": {"highest_filled": {"eV": -0.34, "share_near_the_defect": 0.01}, "lowest_empty": {"eV": 0.75, "share_near_the_defect": 0.46}}, "HSE06": {"highest_filled": {"eV": -0.33, "share_near_the_defect": 0.01}, "lowest_empty": {"eV": 1.13, "share_near_the_defect": 0.45}}}, "top_over_its_two_ends_eV": {"r²SCAN": [0.42, 0.3]}, "top_over_the_lowest_form_eV": {"r²SCAN": 0.72}}, {"hop": 7, "between_forms": ["C", "F"], "atoms_that_move_A": [["H", 2.05]], "H_at_the_top": {"height_A": 1.45, "neighbours_A": {"Si": [1.58, 1.95, 1.99]}, "next_atom_beyond_those_A": 2.78, "Voronoi_volume_A3": 14.6}, "levels": {"r²SCAN": {"highest_filled": {"eV": -0.33, "share_near_the_defect": 0.01}, "lowest_empty": {"eV": 0.67, "share_near_the_defect": 0.55}}, "HSE06": {"highest_filled": {"eV": -0.32, "share_near_the_defect": 0.01}, "lowest_empty": {"eV": 1.04, "share_near_the_defect": 0.54}}}, "top_over_its_two_ends_eV": {"r²SCAN": [0.51, 0.46]}, "top_over_the_lowest_form_eV": {"r²SCAN": 0.76}}], "lowest_route_along_[001]": {"hops_in_a_repeat": 9, "repeat_A": {"[001]": 5.44, "[1-20]": 0.0}, "highest_hop": 4, "migration_barrier_eV": {"r²SCAN": 0.66, "HSE06": 0.67, "DD-PBE0": 0.62, "PBEsol": 0.47}}, "lowest_route_along_[1-20]": {"hops_in_a_repeat": 4, "repeat_A": {"[001]": 2.72, "[1-20]": 6.09}, "highest_hop": 7, "migration_barrier_eV": {"r²SCAN": 0.76, "HSE06": 0.77, "DD-PBE0": 0.72, "PBEsol": 0.56}}}], "result": {"in the perfect crystal": {"migration_barrier_eV": {"r²SCAN": 0.48, "HSE06": 0.5, "DD-PBE0": 0.46, "PBEsol": 0.31}}, "along [001]": {"migration_barrier_eV": {"r²SCAN": 0.66, "HSE06": 0.67, "DD-PBE0": 0.62, "PBEsol": 0.47}}, "along [1-20]": {"migration_barrier_eV": {"r²SCAN": 0.76, "HSE06": 0.77, "DD-PBE0": 0.72, "PBEsol": 0.56}}, "easiest_direction_less_the_perfect_crystal_eV": {"r²SCAN": 0.18, "HSE06": 0.17, "DD-PBE0": 0.16, "PBEsol": 0.16}, "agreement": "The methods agree on the sign. In r²SCAN, HSE06, DD-PBE0 and PBEsol the migration barrier is higher along the boundary. They span 0.02 eV, or 11% of the largest. A charged cell gives no segregation energy, so this doesn't say whether the boundary carries more or less than the crystal. A barrier can be higher only because the defect is bound.", "log10_rates": {"about": "The common logarithm of (kT/h) exp(−E/kT), per second, with that migration barrier as E. The prefactor is assumed, and entropies and correlation are left out, so it may be off by a few powers of ten. It's for a defect that is already there.", "at_400_C": {"easiest direction": {"r²SCAN": 8.2, "HSE06": 8.1, "DD-PBE0": 8.5, "PBEsol": 9.6, "spread": 1.5}, "perfect crystal": {"r²SCAN": 9.6, "HSE06": 9.4, "DD-PBE0": 9.7, "PBEsol": 10.8, "spread": 1.4}}, "at_1000_C": {"easiest direction": {"r²SCAN": 10.8, "HSE06": 10.8, "DD-PBE0": 11.0, "PBEsol": 11.6, "spread": 0.8}, "perfect crystal": {"r²SCAN": 11.5, "HSE06": 11.4, "DD-PBE0": 11.6, "PBEsol": 12.2, "spread": 0.8}}}}, "structures": {"of": "H as an interstitial, at the boundary, relaxed in r²SCAN", "cell_A": [[8.1664, 6.0868, 0.0], [-8.1664, 6.0868, 0.0], [0.0, 0.0, 29.2771]], "boundary_at_z_A": 14.64, "symbols": "Si Si Si Si Si Si Si Si Si Si Si Si Si Si Si Si Si Si Si Si Si Si Si Si Si Si Si Si Si Si Si Si Si Si Si Si Si Si Si Si Si Si Si Si Si Si Si Si Si Si Si Si Si Si Si Si Si Si Si Si Si Si Si Si Si Si Si Si Si Si Si Si Si Si Si Si Si Si Si Si Si Si Si Si Si Si Si Si Si Si Si Si Si Si Si Si Si Si Si Si Si Si Si Si Si Si Si Si Si Si Si Si Si Si Si Si Si Si Si Si Si Si Si Si Si Si Si Si Si Si Si Si Si Si Si Si Si Si Si Si Si Si Si Si H", "lowest_form_A": [[2.72, 2.88, 0.0], [-0.91, 4.26, 0.76], [0.48, 0.05, 1.11], [1.75, 1.85, 1.86], [3.69, 1.85, 27.41], [4.97, 0.05, 28.17], [0.91, 4.26, 28.52], [0.0, 8.96, 0.0], [-3.63, 10.34, 0.76], [-2.25, 6.14, 1.11], [-0.97, 7.94, 1.86], [0.97, 7.94, 27.41], [2.25, 6.14, 28.17], [-1.81, 10.34, 28.52], [5.44, 8.96, 0.0], [1.81, 10.34, 0.76], [3.2, 6.14, 1.11], [4.47, 7.94, 1.86], [6.42, 7.94, 27.41], [7.69, 6.14, 28.17], [3.63, 10.34, 28.52], [0.38, 3.62, 2.58], [1.78, 5.49, 2.94], [3.15, 1.21, 3.64], [-0.98, 3.03, 4.36], [3.11, 4.89, 4.82], [1.76, 0.6, 5.46], [0.41, 2.42, 6.14], [1.76, 4.28, 6.66], [3.11, 0.0, 7.3], [4.48, 1.81, 7.92], [3.14, 3.67, 8.46], [-0.96, 5.48, 9.13], [0.38, 1.19, 9.79], [1.75, 3.05, 10.23], [0.46, 4.88, 10.93], [4.46, 0.62, 11.59], [3.09, 2.49, 12.05], [-0.92, 4.18, 12.7], [-2.1, 6.1, 13.21], [1.79, 1.83, 13.86], [-0.01, 3.23, 14.64], [3.6, 1.87, 15.38], [2.26, 6.04, 15.75], [0.96, 4.25, 16.51], [2.33, 2.48, 17.24], [0.93, 0.6, 17.6], [-0.42, 4.86, 18.32], [3.69, 3.06, 19.02], [-0.39, 1.19, 19.49], [0.96, 5.48, 20.14], [2.31, 3.67, 20.81], [0.96, 1.8, 21.33], [2.33, 0.0, 21.98], [-1.76, 4.28, 22.62], [-0.42, 2.42, 23.14], [3.68, 0.6, 23.82], [2.34, 4.89, 24.45], [0.98, 3.03, 24.92], [2.29, 1.21, 25.64], [-1.78, 5.49, 26.33], [-0.38, 3.62, 26.7], [-2.34, 9.71, 2.58], [-0.94, 11.58, 2.95], [0.43, 7.3, 3.64], [-3.71, 9.12, 4.35], [0.38, 10.98, 4.82], [-0.96, 6.69, 5.46], [-2.31, 8.51, 6.12], [-0.97, 10.37, 6.66], [0.39, 6.09, 7.3], [1.75, 7.89, 7.95], [0.41, 9.76, 8.47], [-3.68, 11.57, 9.15], [-2.33, 7.29, 9.75], [-0.98, 9.15, 10.26], [-2.3, 10.96, 10.98], [1.79, 6.69, 11.68], [0.39, 8.56, 12.04], [-3.69, 10.33, 12.77], [-4.97, 12.13, 13.53], [-0.89, 7.96, 13.89], [-2.73, 9.3, 14.64], [0.92, 7.92, 15.42], [-0.48, 12.13, 15.75], [-1.76, 10.33, 16.51], [-0.37, 8.58, 17.23], [-1.74, 6.71, 17.69], [-3.15, 10.96, 18.3], [0.96, 9.14, 19.04], [-3.13, 7.29, 19.53], [-1.77, 11.57, 20.13], [-0.43, 9.76, 20.82], [-1.76, 7.9, 21.35], [-0.39, 6.09, 21.98], [-4.48, 10.37, 22.62], [-3.14, 8.51, 23.15], [0.96, 6.69, 23.81], [-0.39, 10.98, 24.46], [-1.74, 9.12, 24.92], [-0.43, 7.3, 25.64], [-4.5, 11.58, 26.33], [-3.1, 9.71, 26.7], [3.1, 9.7, 2.58], [4.5, 11.58, 2.95], [5.87, 7.3, 3.64], [1.74, 9.12, 4.36], [5.83, 10.98, 4.82], [4.49, 6.69, 5.46], [3.13, 8.5, 6.14], [4.48, 10.37, 6.66], [5.83, 6.09, 7.31], [7.2, 7.89, 7.95], [5.85, 9.76, 8.46], [1.76, 11.57, 9.14], [3.1, 7.28, 9.79], [4.46, 9.14, 10.24], [3.13, 10.95, 10.96], [7.22, 6.68, 11.67], [5.81, 8.54, 12.04], [1.75, 10.34, 12.77], [0.45, 12.12, 13.52], [4.53, 7.93, 13.88], [2.72, 9.31, 14.64], [6.35, 7.93, 15.4], [4.81, 12.19, 16.07], [3.63, 10.27, 16.57], [5.07, 8.54, 17.24], [3.66, 6.68, 17.61], [2.26, 10.97, 18.34], [6.42, 9.14, 19.03], [2.34, 7.28, 19.49], [3.67, 11.57, 20.14], [5.03, 9.76, 20.81], [3.68, 7.89, 21.33], [5.05, 6.09, 21.97], [0.96, 10.37, 22.62], [2.31, 8.5, 23.14], [6.4, 6.69, 23.81], [5.06, 10.98, 24.46], [3.7, 9.12, 24.92], [5.02, 7.3, 25.63], [0.94, 11.58, 26.33], [2.34, 9.71, 26.7], [-2.73, 5.56, 14.64]], "top_of_the_easiest_route_A": [[2.72, 2.88, 0.0], [-0.91, 4.26, 0.76], [0.48, 0.05, 1.11], [1.75, 1.85, 1.86], [3.69, 1.85, 27.41], [4.97, 0.05, 28.17], [0.91, 4.26, 28.52], [0.0, 8.96, 0.0], [-3.63, 10.34, 0.76], [-2.25, 6.14, 1.11], [-0.97, 7.94, 1.86], [0.97, 7.94, 27.41], [2.25, 6.14, 28.17], [-1.81, 10.34, 28.52], [5.44, 8.96, 0.0], [1.81, 10.34, 0.76], [3.2, 6.14, 1.11], [4.47, 7.94, 1.86], [6.42, 7.94, 27.41], [7.69, 6.14, 28.17], [3.63, 10.34, 28.52], [0.38, 3.62, 2.58], [1.78, 5.49, 2.95], [3.15, 1.21, 3.64], [-0.98, 3.03, 4.36], [3.1, 4.89, 4.83], [1.76, 0.6, 5.47], [0.41, 2.42, 6.14], [1.75, 4.28, 6.67], [3.11, 0.0, 7.31], [4.48, 1.8, 7.96], [3.13, 3.67, 8.48], [-0.97, 5.48, 9.14], [0.38, 1.19, 9.79], [1.74, 3.05, 10.26], [0.42, 4.88, 10.96], [4.51, 0.58, 11.68], [3.11, 2.46, 12.05], [-1.01, 4.24, 12.74], [-2.24, 6.06, 13.56], [1.83, 1.8, 13.88], [-0.08, 3.19, 14.78], [3.65, 1.86, 15.42], [2.26, 6.06, 15.74], [1.01, 4.26, 16.54], [2.35, 2.46, 17.24], [0.94, 0.6, 17.6], [-0.43, 4.88, 18.3], [3.71, 3.06, 19.03], [-0.38, 1.19, 19.48], [0.96, 5.49, 20.12], [2.31, 3.67, 20.8], [0.97, 1.8, 21.32], [2.34, 0.0, 21.97], [-1.75, 4.28, 22.61], [-0.41, 2.42, 23.13], [3.68, 0.6, 23.81], [2.34, 4.89, 24.45], [0.98, 3.03, 24.91], [2.3, 1.21, 25.63], [-1.78, 5.49, 26.33], [-0.38, 3.62, 26.7], [-2.34, 9.7, 2.58], [-0.94, 11.58, 2.95], [0.42, 7.3, 3.65], [-3.71, 9.12, 4.36], [0.38, 10.98, 4.83], [-0.96, 6.69, 5.47], [-2.31, 8.5, 6.15], [-0.97, 10.37, 6.66], [0.39, 6.09, 7.31], [1.76, 7.89, 7.96], [0.41, 9.76, 8.48], [-3.68, 11.57, 9.15], [-2.34, 7.28, 9.8], [-0.98, 9.15, 10.26], [-2.31, 10.96, 10.98], [1.77, 6.69, 11.68], [0.37, 8.57, 12.05], [-3.69, 10.32, 12.77], [-4.99, 12.11, 13.51], [-0.9, 7.94, 13.88], [-2.71, 9.31, 14.64], [0.91, 7.93, 15.41], [-0.46, 12.1, 15.76], [-1.75, 10.31, 16.52], [-0.37, 8.56, 17.24], [-1.78, 6.69, 17.61], [-3.14, 10.97, 18.3], [0.98, 9.15, 19.02], [-3.1, 7.28, 19.49], [-1.76, 11.57, 20.12], [-0.41, 9.76, 20.8], [-1.75, 7.89, 21.32], [-0.39, 6.09, 21.97], [-4.48, 10.37, 22.61], [-3.13, 8.51, 23.13], [0.96, 6.69, 23.81], [-0.38, 10.98, 24.45], [-1.74, 9.12, 24.91], [-0.42, 7.3, 25.63], [-4.5, 11.58, 26.33], [-3.1, 9.7, 26.7], [3.1, 9.7, 2.58], [4.5, 11.58, 2.95], [5.87, 7.3, 3.64], [1.74, 9.12, 4.36], [5.83, 10.98, 4.83], [4.49, 6.69, 5.47], [3.13, 8.5, 6.14], [4.47, 10.37, 6.66], [5.83, 6.09, 7.31], [7.2, 7.89, 7.96], [5.85, 9.75, 8.47], [1.77, 11.57, 9.15], [3.1, 7.28, 9.8], [4.46, 9.15, 10.26], [3.14, 10.96, 10.98], [7.22, 6.67, 11.67], [5.81, 8.53, 12.05], [1.75, 10.33, 12.77], [0.45, 12.12, 13.53], [4.49, 7.92, 13.86], [2.71, 9.31, 14.64], [6.28, 7.83, 15.39], [4.97, 12.12, 15.77], [3.69, 10.32, 16.51], [5.06, 8.57, 17.23], [3.66, 6.68, 17.6], [2.3, 10.97, 18.3], [6.43, 9.14, 19.01], [2.34, 7.28, 19.48], [3.68, 11.57, 20.12], [5.04, 9.76, 20.8], [3.69, 7.89, 21.32], [5.06, 6.09, 21.97], [0.97, 10.37, 22.61], [2.31, 8.51, 23.13], [6.4, 6.69, 23.81], [5.06, 10.98, 24.45], [3.71, 9.12, 24.91], [5.02, 7.3, 25.63], [0.94, 11.58, 26.33], [2.34, 9.7, 26.7], [0.6, 3.38, 13.33]]}, "run_times": ["search for forms and paths on the learned potential PET-MAD (145 atoms): 2,526 s on 16 vCPUs (AMD EPYC).", "r²SCAN relaxations of forms, paths and saddles in the DFT code, 78 runs (145 to 217 atoms): 73 to 7,075 s each on 8 vCPUs (AMD EPYC, Intel Xeon).", "search for forms and paths on the learned potential PET-MAD, 11 runs (145 to 217 atoms): 2 to 1,088 s each on 8 vCPUs (AMD EPYC, Intel Xeon).", "r²SCAN single point, with a search for lower electronic states, in the DFT code, 15 runs (144 to 145 atoms): 401 to 1,430 s each on 8 vCPUs (AMD EPYC, Intel Xeon).", "HSE06 stresses of the perfect crystal, for its lattice, in the DFT code (2 atoms): 7 s on 16 vCPUs (AMD EPYC).", "HSE06 single point, with a search for lower electronic states, in the DFT code, 8 runs (144 to 217 atoms): 23 to 42 s each on one H200.", "r²SCAN electronic permittivity of the perfect crystal (2 atoms): 3 s on 16 vCPUs (AMD EPYC).", "DD-PBE0 stresses of the perfect crystal, for its lattice, in the DFT code (2 atoms): 12 s on 16 vCPUs (AMD EPYC).", "DD-PBE0 single point, with a search for lower electronic states, in the DFT code, 9 runs (144 to 217 atoms): 26 to 49 s each on one H200.", "PBEsol stresses of the perfect crystal, for its lattice, in the DFT code (2 atoms): 3 s on 16 vCPUs (AMD EPYC).", "PBEsol single point, with a search for lower electronic states, in the DFT code, 5 runs (145 atoms): 270 to 410 s each on 8 vCPUs (AMD EPYC, Intel Xeon).", "PBEsol single point, with a search for lower electronic states, in the DFT code, in which at least one calculation stopped for want of memory: 271 s on 8 vCPUs (AMD EPYC).", "PBEsol single point, with a search for lower electronic states, in the DFT code (144 atoms): 219 s on 16 vCPUs (AMD EPYC).", "r²SCAN band edges of the perfect crystal (2 atoms): 3 s on 16 vCPUs (AMD EPYC).", "HSE06 band edges of the perfect crystal (2 atoms): 5 s on 16 vCPUs (AMD EPYC).", "DD-PBE0 band edges of the perfect crystal (2 atoms): 6 s on 16 vCPUs (AMD EPYC).", "PBEsol band edges of the perfect crystal (2 atoms): 3 s on 16 vCPUs (AMD EPYC).", "r²SCAN single point, with a search for lower electronic states, in the DFT code, 2 runs (217 atoms): 251 to 413 s each on 16 vCPUs (AMD EPYC).", "HSE06 single point, with a search for lower electronic states, in the DFT code (217 atoms): 42 s on one H100.", "PBEsol single point, with a search for lower electronic states, in the DFT code, 3 runs (216 to 217 atoms): 12 to 14 s each on one H200.", "r²SCAN single point, with a search for lower electronic states, in the DFT code (216 atoms): 17 s on one H100."]}